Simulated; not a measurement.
{"formula": "Y5Pd6In11", "space_group": "Cmmm", "property": "orbital make-up of the electronic states", "method": {"name": "r²SCAN, with Löwdin's projections of the states", "program": "our DFT code", "known_error": "In our tests on 61 crystals, our DFT code and VASP agreed within 0.05 eV on a centre and 1 point on a share nine times in ten, but another choice of orbitals often changes a share by 10 to 60% of itself, and typically moves a centre by 0.1 eV, or by 0.3 for an early metal's d and 0.7 for a metal's p."}, "notes": ["Our DFT code projects the states on free atoms' orbitals, made orthogonal by Löwdin's method, and our own script averages over energy, so counts and shares are approximate.", "A shell's centre is the mean energy of the middle 80% of its filled states, over all its element's atoms, and its marks are the means around their 10% and 90% points. Its count includes its share of the bonds, so a formally empty shell has one too.", "Energies are from the Fermi level, and states are counted down to −12 eV, or −17 for Y 4d, In 5s and In 5p. A shell may have gaps between its marks, so its centre is a mean and needn't be a level. Weight in a distant band can pull a mark far out, and the centre too.", "Densities of states are of both spins, and are converged to about 5%, except beside narrow peaks and in dips. Those at the Fermi level are averaged over about 0.1 eV, so beside a steep edge they take in its tail.", "The rest of the states lies in shells that aren't named, such as most elements' outer s, or in no orbital, as between the atoms. Most metals' empty p shells aren't projected on, so their neighbours' counts and shares take in part of that weight.", "The d shell of Y is wide enough to take in part of the neighbours' states, so its weight in the filled states and at the Fermi level can be too high.", "These states are calculated without spin–orbit coupling, which would split In 5p."], "structure": {"cell": {"a": 14.661, "b": 14.931, "c": 4.426}, "sites": [["Y", "2a", 0, 0, 0], ["Y", "8q", 0.1756, 0.3664, 0.5], ["Pd", "4g", 0.3966, 0, 0], ["Pd", "8q", 0.1314, 0.091, 0.5], ["In", "2c", 0.5, 0, 0.5], ["In", "4g", 0.2157, 0, 0], ["In", "4i", 0, 0.343, 0], ["In", "4j", 0, 0.2119, 0.5], ["In", "8p", 0.1589, 0.1999, 0]], "relaxed_in": "r²SCAN", "starting_structure": "a guess, made by putting other elements into a known structure and scaling its cell"}, "values": {"filled_shells": {"Y 4d": {"electrons_per_atom": 1.9, "centre_eV": -2.4, "lower_mark_eV": -6.1, "upper_mark_eV": -0.4}, "Pd 4d": {"electrons_per_atom": 9.3, "centre_eV": -3.46, "lower_mark_eV": -4.6, "upper_mark_eV": -2.2}, "In 5s": {"electrons_per_atom": 1.1, "centre_eV": -6.08, "lower_mark_eV": -8.6, "upper_mark_eV": -2.1}, "In 5p": {"electrons_per_atom": 2.2, "centre_eV": -3.08, "lower_mark_eV": -7.0, "upper_mark_eV": -0.7}}, "states_at_the_fermi_level_per_eV_per_atom": 0.34, "mean_states_per_eV_per_atom_in_ranges_from_the_fermi_level": {"−1.5 to 0 eV": 0.46, "−0.3 to 0 eV": 0.32, "0 to 0.3 eV": 0.31, "0 to 1.5 eV": 0.49}, "shares_at_the_fermi_level_percent": {"In 5p": 37, "Y 4d": 35, "Pd 4d": 14, "In 5s": 6, "the rest": 8}, "states_at_the_fermi_level_per_eV_per_atom_of_its_element": {"Y 4d": 0.52, "Pd 4d": 0.18, "In 5s": 0.041, "In 5p": 0.25}}, "ground_state": {"method": "r²SCAN", "program": "our DFT code", "energy_above_hull_meV_per_atom": 37, "magnetic_order": "none"}, "notes_on_the_results": {"notes": ["Within 1.5 eV of the Fermi level the density of states, per eV and atom and averaged over about 0.1 eV, is highest (0.76) at the upper end of that range. Within 1.5 eV of the Fermi level it is lowest (0.23) at +0.35 eV."]}, "run_times": {"this_property": ["Our DFT code, r²SCAN single point with density of states (22 atoms, 128 k-points, 735-point k-mesh for the density of states): 3.5 min on 16 vCPUs (Intel Xeon)."]}}